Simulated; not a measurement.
{"material": "R-3m Ge₄As₂Te₇(0001) on R-3c LaAlO₃(0001)", "family": "junctions of semiconductors and insulators", "design": {"substrate": "LaAlO3", "film": "Ge4As2Te7", "fit": 1}, "method": "One abrupt interface between two stoichiometric slabs in vacuum, at 0 K, with the film strained to the substrate. Indices are on the axes of each space group's standard setting. Each crystal was relaxed beforehand in r²SCAN+rVV10 in VASP. The learned potential PET-MAD ranked its faces and endings, and with D3 chose the arrangement, and but for magnetic metals and some other magnets set the film's thinning and inner displacements and each slab's far face, which DFT holds as they are. r²SCAN+rVV10 in our DFT code (PAW, 480 eV, dipole correction) relaxed up to 6 Å on each side of the interface, and the same atoms of each slab alone, for up to three pairs of endings. The values are those of the pair with the highest work of separation less the cost of its two cuts, which is the potential's less what the bare slabs gain in DFT. Band edges are those of the unstrained bulk crystals in HSE06, plus any spin–orbit shift, lined up by the atoms' potentials in each slab's middle, and followed to the interface along any field there. The spin–orbit shifts of Ge₄As₂Te₇ are HSE06's own, on that build. They're how far the whole zone's edges move, against the mean potential, when the coupling is turned on. The spin–orbit shifts of LaAlO₃ are from r²SCAN in VASP. For LaAlO₃, VASP's first run ended with a residual of over 0.02 in its density, so the shifts are a second's, which left the kinetic energy's density unmixed.", "check_against_measurements": {"summary": "The valence offsets were compared with published measurements on 103 pairs, whatever face was measured, and the conduction offsets on 40, many of them derived from measured gaps. They were 0.91 and 0.93 eV off (root mean square). Half of the valence offsets were within 0.38 eV, but 19 missed by over 1 eV, and the worst by 3.9 eV. Sorted afterwards, those with a face that is said to be made neutral by a partly filled plane, or with a warning of a field, did no better than predicting no change, and those with a gap of over 6 eV were about 1.2 eV off. The work and the dipole are unchecked. About a fifth of the library was added after this comparison: most of its magnets, ordered alloys and semimetals, every crystal of over 24 atoms, and those with Pr, Nd or a noble gas.", "properties": {"valence offset": {"bar": "missed, with a mean error in a change of 0.92 eV, against a bar of 0.35 and 1.76 for predicting no change", "least_change_taken_as_resolved": "0.95 eV"}, "conduction offset": {"bar": "missed, with a mean error in a change of 0.70 eV, against a bar of 0.35 and 1.42 for predicting no change", "least_change_taken_as_resolved": "0.95 eV"}}}, "known_limit": "Our DFT code often warns that a k-mesh, which is shifted off Γ, lacks the crystal's symmetry. For 107 bulk crystals with that warning, the HSE06 gaps were within 0.1 eV of VASP's. Its effect on the slabs is untested.", "warnings": ["Nothing tests how far the two crystals would react in time, or whether this interface could be grown. Other faces, endings or oxygen contents can give very different values."], "caution": "Some of these results are doubtful; see the notes after them.", "substrate": {"formula": "LaAlO3", "space_group": "R-3c", "lattice_lengths_A": [5.35, 5.35, 13.066], "face": "(0001)", "cells_in_the_ending": 2, "outer_planes_before_relaxing": "LaO₃, Al₂ at 1.1 Å, La₂O₆ at 2.2 Å", "on_the_relaxed_bare_face": "each element's outermost atom lies at a depth of 0.0 Å for O, 0.2 Å for La and 1.4 Å for Al", "hse06_gap_eV": 5.29, "r2scan_rvv10_gap_without_spin_orbit_coupling_eV": 4.34, "spin_orbit_coupling_included": true, "bare_ionisation_energy_eV": 7.11, "bare_electron_affinity_eV": 1.82}, "film": {"formula": "Ge4As2Te7", "space_group": "R-3m", "lattice_lengths_A": [4.142, 4.142, 70.963], "face": "(0001)", "cells_in_the_ending": 1, "outer_planes_before_relaxing": "Te, As at 1.5 Å", "on_the_relaxed_bare_face": "each element's outermost atom lies at a depth of 0.0 Å for Te, 1.6 Å for As and 5.1 Å for Ge", "note": "The lattice lengths are the unstrained crystal's, and the bare levels the strained film's.", "hse06_gap_eV": 0.12, "r2scan_rvv10_gap_without_spin_orbit_coupling_eV": 0.11, "spin_orbit_coupling_included": true, "bare_ionisation_energy_eV": 4.34, "bare_electron_affinity_eV": 4.22}, "fit": "7 cells of Ge₄As₂Te₇(0001) on 4 of LaAlO₃(0001), with [5-4-10] along [11-20], in 99.1 Å² and 271 atoms; the film is strained by −2.4% and −2.4% in the plane and +2.5% along its normal", "values": {"valence_offset_eV": 2.97, "conduction_offset_eV": -2.2, "work_of_separation_J_per_m2": 0.32, "shortest_distance_across_A": 3.09, "interface_dipole_eV": 0.21, "alignment": "straddling (type I), with the lower conduction edge in Ge₄As₂Te₇ and the higher valence edge in Ge₄As₂Te₇"}, "standard_errors": {}, "definitions": {"valence_offset_eV": "The film's valence edge less the substrate's.", "conduction_offset_eV": "The film's conduction edge less the substrate's.", "work_of_separation_J_per_m2": "The energy to part the interface into two relaxed slabs, with the film still strained.", "shortest_distance_across_A": "The shortest distance between an atom of the substrate and one of the film.", "interface_dipole_eV": "How far joining raises the film's levels against the substrate's, from where a common vacuum level puts them."}, "search": ["the learned potential PET-MAD, with D3's dispersion, relaxed 96 placings, and has a work of separation of 0.37 J/m² for this one", "LaAlO₃(0001) is made neutral by a partly filled outer plane, and ends, before relaxing and in 2 cells of its face, in LaO₃, Al₂ at 1.1 Å, La₂O₆ at 2.2 Å", "Ge₄As₂Te₇ ends, before relaxing and in one cell of its face, in Te, As at 1.5 Å"], "other_endings": [], "bonding": "shortest distance across 3.09 Å (Te–O, the film's atom first); contacts within 1.17 times their covalent radii and 0.7 Å of both atoms' shortest: Te–La 3.0 per nm² at 3.32–4.02 Å", "structure": {"cell_A": [[-10.699, 0.0, 0.0], [5.35, -9.266, 0.0], [0.0, 0.0, 57.6]], "symbols": "La O O O Al Al La O O O La O O O Al Al La O O O La O O O Al Al La O O O La O O O Al Al La O O O La O O O Al Al La O O O La O O O Al Al La O O O La O O O Al Al La O O O La O O O Al Al La O O O La O O O Al Al O O La O La O O O Al Al La O O O La O O O Al Al La O O O La O O O Al Al La O O O La O O O Al Al La O O O La O O O Al Al La O O O La O O O Al Al La O O O La O O O Al Al La O O O La O O O Al Al La O O O La O O O Al Al O O La O Te As Te Ge Te Ge Te Ge Te Ge Te As Te Te As Te Ge Te Ge Te Ge Te Ge Te As Te Te As Te Ge Te Ge Te Ge Te Ge Te As Te Te As Te Ge Te Ge Te Ge Te Ge Te As Te Te As Te Ge Te Ge Te Ge Te Ge Te As Te Te As Te Ge Te Ge Te Ge Te Ge Te As Te Te As Te Ge Te Ge Te Ge Te Ge Te As Te", "substrate_atoms": 180, "positions_from_the_learned_potential_A": [[-5.33, -2.93, 7.12], [-6.63, -4.9, 7.42], [-3.92, -5.58, 7.28], [-3.28, -2.03, 6.86], [-0.04, -6.23, 8.39], [-5.38, -5.93, 8.3], [-7.98, -4.64, 9.27], [-1.47, -6.82, 9.32], [-4.11, -7.17, 9.25], [-5.1, -4.64, 9.53], [-2.71, -4.64, 9.36], [-9.33, -2.22, 9.28], [-1.44, -2.46, 9.25], [0.15, -4.67, 9.19], [-2.7, -7.7, 10.44], [0.02, -3.1, 10.25], [-2.63, -1.51, 11.53], [-6.63, -3.95, 11.52], [-3.93, -3.63, 11.54], [-2.88, -6.12, 11.44], [-5.4, -6.22, 11.49], [-1.27, -3.99, 11.43], [1.37, -3.77, 11.47], [-0.12, -1.54, 11.43], [-8.02, -4.63, 12.55], [-2.69, -4.62, 12.56], [-2.67, -7.72, 13.65], [1.26, -5.27, 13.65], [-1.41, -5.54, 13.65], [-2.52, -3.09, 13.65], [-0.0, -3.09, 13.65], [-4.09, -5.27, 13.65], [-6.76, -5.54, 13.65], [-5.2, -7.72, 13.65], [-0.0, -6.18, 14.74], [-5.35, -6.18, 14.74], [-0.0, -0.0, 15.83], [-3.94, -2.45, 15.83], [-1.26, -2.19, 15.83], [-0.15, -4.63, 15.83], [-2.67, -4.63, 15.83], [1.41, -2.45, 15.83], [-3.94, -6.82, 15.83], [-5.5, -4.63, 15.83], [-2.67, -7.72, 16.92], [-0.0, -3.09, 16.92], [-0.0, -6.18, 18.01], [-4.09, -8.36, 18.01], [1.26, -3.99, 18.01], [0.15, -1.54, 18.01], [-5.35, -6.18, 18.01], [-1.41, -3.73, 18.01], [-4.09, -3.99, 18.01], [-2.52, -6.18, 18.01], [2.67, -4.63, 19.1], [-2.67, -4.63, 19.1], [-2.67, -7.72, 20.18], [-1.26, -0.9, 20.18], [-6.61, -5.27, 20.18], [-5.5, -7.72, 20.18], [-0.0, -3.09, 20.18], [-3.94, -5.54, 20.18], [-1.26, -5.27, 20.18], [-2.83, -3.09, 20.18], [0.01, -6.2, 21.27], [-5.35, -6.18, 21.28], [-7.97, -4.59, 22.34], [-1.41, -6.82, 22.39], [-4.05, -7.04, 22.37], [-5.22, -4.63, 22.41], [-2.71, -4.66, 22.31], [1.28, -2.24, 22.32], [-1.42, -2.56, 22.28], [0.21, -4.7, 22.4], [-5.37, -3.07, 23.6], [0.03, -3.11, 23.4], [-2.63, -1.53, 24.48], [-6.72, -3.96, 24.54], [-3.91, -3.72, 24.61], [-2.82, -6.14, 24.64], [-5.38, -6.18, 24.56], [-1.21, -3.99, 24.52], [1.44, -3.64, 24.59], [-0.25, -1.52, 24.29], [2.72, -4.88, 25.52], [-2.63, -4.59, 25.45], [1.25, -5.31, 26.52], [-2.07, -4.21, 27.01], [0.03, -3.3, 26.79], [-6.74, -5.89, 26.4], [-2.65, -7.56, 7.12], [-9.3, -0.27, 7.42], [-6.59, -0.94, 7.28], [-0.6, -6.67, 6.86], [-2.71, -1.59, 8.39], [-8.06, -1.29, 8.3], [-10.66, -0.0, 9.27], [-4.15, -2.18, 9.32], [-6.78, -2.53, 9.25], [-7.77, -0.01, 9.53], [-5.39, -0.01, 9.36], [-6.66, -6.85, 9.28], [1.24, -7.09, 9.25], [-2.52, -0.04, 9.19], [-5.38, -3.07, 10.44], [2.7, -7.73, 10.25], [0.04, -6.15, 11.53], [-3.96, -8.58, 11.52], [-1.26, -8.26, 11.54], [-5.56, -1.49, 11.44], [-8.07, -1.58, 11.49], [1.41, -8.62, 11.43], [4.05, -8.4, 11.47], [2.55, -6.18, 11.43], [-5.35, -9.26, 12.55], [-0.01, -9.25, 12.56], [-5.35, -3.09, 13.65], [-1.41, -0.64, 13.65], [-4.09, -0.9, 13.65], [0.15, -7.72, 13.65], [2.67, -7.72, 13.65], [-6.76, -0.64, 13.65], [-9.44, -0.9, 13.65], [-7.87, -3.09, 13.65], [-2.67, -1.54, 14.74], [-8.02, -1.54, 14.74], [2.67, -4.63, 15.83], [-1.26, -7.08, 15.83], [1.41, -6.82, 15.83], [-2.83, -0.0, 15.83], [-5.35, -0.0, 15.83], [4.09, -7.08, 15.83], [-6.61, -2.19, 15.83], [-8.17, -0.0, 15.83], [-5.35, -3.09, 16.92], [2.67, -7.72, 16.92], [-2.67, -1.54, 18.01], [-6.76, -3.73, 18.01], [3.94, -8.62, 18.01], [2.83, -6.18, 18.01], [-8.02, -1.54, 18.01], [1.26, -8.36, 18.01], [-1.41, -8.62, 18.01], [-5.2, -1.54, 18.01], [-0.0, -0.0, 19.1], [-5.35, -0.0, 19.1], [-5.35, -3.09, 20.18], [1.41, -5.54, 20.18], [-9.29, -0.64, 20.18], [-8.17, -3.09, 20.18], [2.67, -7.72, 20.18], [-6.61, -0.9, 20.18], [-3.94, -0.64, 20.18], [-0.15, -7.72, 20.18], [-2.66, -1.56, 21.28], [-8.03, -1.55, 21.29], [-5.3, -9.23, 22.35], [-4.08, -2.19, 22.41], [-6.72, -2.4, 22.37], [-7.91, -0.0, 22.4], [-5.39, -0.03, 22.3], [3.96, -6.86, 22.31], [1.25, -7.19, 22.29], [-2.47, -0.06, 22.39], [-2.7, -7.71, 23.58], [2.7, -7.74, 23.39], [0.04, -6.18, 24.47], [-4.05, -8.6, 24.56], [-1.25, -8.36, 24.56], [-5.51, -1.52, 24.68], [-8.08, -1.53, 24.57], [1.46, -8.64, 24.5], [4.11, -8.27, 24.57], [2.43, -6.16, 24.29], [0.01, -0.26, 25.54], [0.02, -9.2, 25.43], [-1.5, -0.62, 26.51], [0.49, -8.64, 26.96], [2.63, -7.83, 26.76], [-9.46, -1.28, 26.43], [-2.94, -8.78, 50.74], [-1.39, -4.39, 49.16], [-2.18, -6.58, 47.29], [0.14, -6.16, 45.58], [-1.42, -4.37, 43.75], [-2.15, -6.6, 41.99], [0.11, -6.14, 40.19], [-1.39, -4.39, 38.39], [-2.18, -6.58, 36.63], [-3.69, -4.83, 34.8], [-1.4, -4.39, 33.14], [-2.14, -6.59, 31.14], [-0.66, -2.13, 29.79], [-0.65, -2.16, 50.74], [-4.44, -7.04, 49.16], [-5.24, -9.22, 47.29], [-2.92, -8.8, 45.58], [-4.47, -7.02, 43.75], [-5.21, -9.24, 41.99], [-2.94, -8.78, 40.19], [-4.45, -7.03, 38.39], [-5.24, -9.23, 36.63], [3.96, -7.47, 34.8], [-4.48, -6.99, 33.08], [-5.11, -9.22, 31.29], [-3.76, -4.8, 29.52], [3.93, -7.46, 50.74], [-5.21, -3.07, 49.16], [-6.0, -5.25, 47.29], [-3.68, -4.83, 45.58], [-5.24, -3.05, 43.75], [-5.98, -5.27, 41.99], [-3.71, -4.81, 40.19], [-5.21, -3.06, 38.39], [-6.0, -5.25, 36.63], [-7.51, -3.5, 34.8], [-5.25, -3.04, 33.08], [-5.88, -5.21, 31.18], [-4.43, -0.89, 29.58], [-3.71, -4.81, 50.74], [-2.15, -0.42, 49.16], [-2.94, -2.61, 47.29], [-0.63, -2.19, 45.58], [-2.18, -0.4, 43.75], [-2.92, -2.62, 41.99], [-0.65, -2.17, 40.19], [-2.16, -0.42, 38.39], [-2.94, -2.61, 36.63], [-4.45, -0.86, 34.8], [-2.18, -0.4, 33.08], [-3.01, -2.61, 31.18], [3.99, -7.46, 29.76], [-4.47, -0.84, 50.74], [2.43, -5.72, 49.16], [1.64, -7.9, 47.29], [3.96, -7.48, 45.58], [2.41, -5.69, 43.75], [1.67, -7.92, 41.99], [3.93, -7.46, 40.19], [2.43, -5.71, 38.39], [1.64, -7.9, 36.63], [0.14, -6.15, 34.8], [2.39, -5.72, 33.12], [1.68, -7.93, 31.26], [-7.57, -3.47, 29.56], [0.11, -6.14, 50.74], [-9.03, -1.75, 49.16], [0.88, -3.93, 47.29], [-7.5, -3.51, 45.58], [-9.06, -1.72, 43.75], [0.9, -3.95, 41.99], [-7.53, -3.49, 40.19], [-9.03, -1.74, 38.39], [0.88, -3.93, 36.63], [-0.63, -2.18, 34.8], [-9.03, -1.72, 33.08], [0.88, -3.98, 31.23], [-2.94, -8.76, 29.58], [-7.53, -3.49, 50.74], [-0.62, -8.36, 49.16], [-6.77, -1.28, 47.29], [-4.45, -0.86, 45.58], [-0.65, -8.34, 43.75], [-6.74, -1.3, 41.99], [-4.47, -0.84, 40.19], [-0.63, -8.36, 38.39], [-6.77, -1.28, 36.63], [-2.92, -8.8, 34.8], [-0.67, -8.34, 33.08], [-6.76, -1.31, 31.14], [0.1, -6.12, 29.61]], "relaxed_positions_A": [[-5.33, -2.93, 7.12], [-6.63, -4.9, 7.42], [-3.92, -5.58, 7.28], [-3.28, -2.03, 6.86], [-0.04, -6.23, 8.39], [-5.38, -5.93, 8.3], [-7.98, -4.64, 9.27], [-1.47, -6.82, 9.32], [-4.11, -7.17, 9.25], [-5.1, -4.64, 9.53], [-2.71, -4.64, 9.36], [-9.33, -2.22, 9.28], [-1.44, -2.46, 9.25], [0.15, -4.67, 9.19], [-2.7, -7.7, 10.44], [0.02, -3.1, 10.25], [-2.63, -1.51, 11.53], [-6.63, -3.95, 11.52], [-3.93, -3.63, 11.54], [-2.88, -6.12, 11.44], [-5.4, -6.22, 11.49], [-1.27, -3.99, 11.43], [1.37, -3.77, 11.47], [-0.12, -1.54, 11.43], [-8.02, -4.63, 12.55], [-2.69, -4.62, 12.56], [-2.67, -7.72, 13.65], [1.26, -5.27, 13.65], [-1.41, -5.54, 13.65], [-2.52, -3.09, 13.65], [0.0, -3.09, 13.65], [-4.09, -5.27, 13.65], [-6.76, -5.54, 13.65], [-5.2, -7.72, 13.65], [0.0, -6.18, 14.74], [-5.35, -6.18, 14.74], [0.0, 0.0, 15.83], [-3.94, -2.45, 15.83], [-1.26, -2.19, 15.83], [-0.15, -4.63, 15.83], [-2.67, -4.63, 15.83], [1.41, -2.45, 15.83], [-3.94, -6.82, 15.83], [-5.5, -4.63, 15.83], [-2.67, -7.72, 16.92], [0.0, -3.09, 16.92], [0.0, -6.18, 18.01], [-4.09, -8.36, 18.01], [1.26, -3.99, 18.01], [0.15, -1.54, 18.01], [-5.35, -6.18, 18.01], [-1.41, -3.73, 18.01], [-4.09, -3.99, 18.01], [-2.52, -6.18, 18.01], [2.67, -4.63, 19.1], [-2.67, -4.63, 19.1], [-2.67, -7.72, 20.18], [-1.26, -0.9, 20.18], [-6.61, -5.27, 20.18], [-5.5, -7.72, 20.18], [0.0, -3.09, 20.18], [-3.94, -5.54, 20.18], [-1.26, -5.27, 20.18], [-2.83, -3.09, 20.18], [0.01, -6.2, 21.28], [-5.35, -6.18, 21.29], [-7.98, -4.6, 22.35], [-1.42, -6.82, 22.4], [-4.05, -7.05, 22.37], [-5.22, -4.63, 22.41], [-2.71, -4.66, 22.32], [1.28, -2.23, 22.33], [-1.42, -2.57, 22.29], [0.21, -4.7, 22.42], [-5.37, -3.08, 23.6], [0.03, -3.11, 23.41], [-2.64, -1.54, 24.51], [-6.71, -3.96, 24.55], [-3.91, -3.72, 24.61], [-2.82, -6.15, 24.65], [-5.37, -6.18, 24.58], [-1.2, -4.0, 24.54], [1.44, -3.64, 24.6], [-0.25, -1.52, 24.3], [2.71, -4.88, 25.52], [-2.63, -4.59, 25.46], [1.25, -5.3, 26.53], [-2.08, -4.18, 27.02], [0.03, -3.27, 26.79], [-6.75, -5.88, 26.41], [-2.65, -7.56, 7.12], [-9.3, -0.27, 7.42], [-6.59, -0.94, 7.28], [-0.6, -6.67, 6.86], [-2.71, -1.59, 8.39], [-8.06, -1.29, 8.3], [-10.66, -0.0, 9.27], [-4.15, -2.18, 9.32], [-6.78, -2.53, 9.25], [-7.77, -0.01, 9.53], [-5.39, -0.01, 9.36], [-6.66, -6.85, 9.28], [1.24, -7.09, 9.25], [-2.52, -0.04, 9.19], [-5.38, -3.07, 10.44], [2.7, -7.73, 10.25], [0.04, -6.15, 11.53], [-3.96, -8.58, 11.52], [-1.26, -8.26, 11.54], [-5.56, -1.49, 11.44], [-8.07, -1.58, 11.49], [1.41, -8.62, 11.43], [4.05, -8.4, 11.47], [2.55, -6.18, 11.43], [-5.35, -9.26, 12.55], [-0.01, -9.25, 12.56], [-5.35, -3.09, 13.65], [-1.41, -0.64, 13.65], [-4.09, -0.9, 13.65], [0.15, -7.72, 13.65], [2.67, -7.72, 13.65], [-6.76, -0.64, 13.65], [-9.44, -0.9, 13.65], [-7.87, -3.09, 13.65], [-2.67, -1.54, 14.74], [-8.02, -1.54, 14.74], [2.67, -4.63, 15.83], [-1.26, -7.08, 15.83], [1.41, -6.82, 15.83], [-2.83, 0.0, 15.83], [-5.35, 0.0, 15.83], [4.09, -7.08, 15.83], [-6.61, -2.19, 15.83], [-8.17, 0.0, 15.83], [-5.35, -3.09, 16.92], [2.67, -7.72, 16.92], [-2.67, -1.54, 18.01], [-6.76, -3.73, 18.01], [3.94, -8.62, 18.01], [2.83, -6.18, 18.01], [-8.02, -1.54, 18.01], [1.26, -8.36, 18.01], [-1.41, -8.62, 18.01], [-5.2, -1.54, 18.01], [0.0, 0.0, 19.1], [-5.35, 0.0, 19.1], [-5.35, -3.09, 20.18], [1.41, -5.54, 20.18], [-9.29, -0.64, 20.18], [-8.17, -3.09, 20.18], [2.67, -7.72, 20.18], [-6.61, -0.9, 20.18], [-3.94, -0.64, 20.18], [-0.15, -7.72, 20.18], [-2.66, -1.56, 21.28], [-8.03, -1.55, 21.29], [-5.31, -9.23, 22.35], [-4.09, -2.19, 22.42], [-6.72, -2.41, 22.38], [-7.91, -0.0, 22.41], [-5.39, -0.03, 22.32], [3.95, -6.86, 22.32], [1.25, -7.2, 22.29], [-2.46, -0.06, 22.4], [-2.7, -7.71, 23.58], [2.7, -7.74, 23.4], [0.03, -6.18, 24.5], [-4.05, -8.59, 24.57], [-1.25, -8.36, 24.56], [-5.5, -1.51, 24.69], [-8.07, -1.53, 24.59], [1.46, -8.64, 24.52], [4.11, -8.27, 24.59], [2.42, -6.16, 24.3], [0.0, -0.25, 25.54], [0.02, -9.2, 25.44], [-1.5, -0.64, 26.51], [0.49, -8.62, 26.97], [2.64, -7.82, 26.75], [-9.46, -1.26, 26.44], [-2.95, -8.78, 50.76], [-1.39, -4.39, 49.17], [-2.18, -6.57, 47.31], [0.14, -6.15, 45.6], [-1.42, -4.37, 43.77], [-2.16, -6.59, 42.01], [0.11, -6.13, 40.21], [-1.4, -4.38, 38.4], [-2.18, -6.58, 36.65], [-3.69, -4.82, 34.82], [-1.41, -4.37, 33.15], [-2.13, -6.6, 31.13], [-0.68, -2.11, 29.81], [-0.66, -2.16, 50.76], [-4.45, -7.04, 49.17], [-5.24, -9.22, 47.31], [-2.92, -8.8, 45.6], [-4.48, -7.01, 43.77], [-5.22, -9.24, 42.01], [-2.95, -8.78, 40.21], [-4.45, -7.03, 38.4], [-5.24, -9.22, 36.65], [3.95, -7.47, 34.82], [-4.47, -6.98, 33.09], [-5.11, -9.23, 31.32], [-3.75, -4.79, 29.56], [3.93, -7.46, 50.76], [-5.21, -3.07, 49.17], [-6.01, -5.25, 47.31], [-3.69, -4.83, 45.6], [-5.24, -3.04, 43.77], [-5.98, -5.27, 42.01], [-3.71, -4.81, 40.21], [-5.22, -3.06, 38.4], [-6.01, -5.25, 36.65], [-7.51, -3.5, 34.82], [-5.26, -3.03, 33.09], [-5.87, -5.21, 31.2], [-4.46, -0.88, 29.62], [-3.71, -4.81, 50.76], [-2.15, -0.42, 49.17], [-2.95, -2.6, 47.31], [-0.63, -2.18, 45.6], [-2.18, -0.4, 43.77], [-2.92, -2.62, 42.01], [-0.66, -2.16, 40.21], [-2.16, -0.41, 38.4], [-2.95, -2.6, 36.65], [-4.45, -0.85, 34.82], [-2.18, -0.4, 33.09], [-3.02, -2.61, 31.2], [3.99, -7.45, 29.79], [-4.48, -0.84, 50.76], [2.43, -5.71, 49.17], [1.64, -7.9, 47.31], [3.96, -7.48, 45.6], [2.4, -5.69, 43.77], [1.66, -7.92, 42.01], [3.93, -7.46, 40.21], [2.43, -5.71, 38.4], [1.64, -7.9, 36.65], [0.13, -6.15, 34.82], [2.39, -5.71, 33.12], [1.68, -7.94, 31.27], [-7.58, -3.48, 29.59], [0.11, -6.13, 50.76], [-9.03, -1.74, 49.17], [0.87, -3.93, 47.31], [-7.51, -3.51, 45.6], [-9.06, -1.72, 43.77], [0.9, -3.95, 42.01], [-7.53, -3.49, 40.21], [-9.04, -1.74, 38.4], [0.87, -3.93, 36.65], [-0.63, -2.18, 34.82], [-9.04, -1.73, 33.11], [0.88, -3.99, 31.21], [-2.94, -8.75, 29.6], [-7.53, -3.49, 50.76], [-0.63, -8.36, 49.17], [-6.77, -1.28, 47.31], [-4.45, -0.86, 45.6], [-0.66, -8.34, 43.77], [-6.74, -1.3, 42.01], [-4.48, -0.84, 40.21], [-0.63, -8.36, 38.4], [-6.77, -1.28, 36.65], [-2.92, -8.8, 34.82], [-0.67, -8.34, 33.08], [-6.76, -1.31, 31.14], [0.09, -6.12, 29.62]], "largest_force_eV_per_A": 0.027}, "notes_on_the_results": {"warnings": ["LaAlO₃'s bare levels, and so the dipole, are those of its partly filled plane, and may be far from a real surface's. So may the line-up, where the crystals hardly bond.", "Spin–orbit coupling may close or invert Ge₄As₂Te₇'s gap, so its edges may be out by a few tenths of an eV.", "The joined cell has rearranged, moving an atom of O in LaAlO₃ by 1.2 Å, and another search could end elsewhere.", "The comparison with measurements had no search of the whole zone, and took every spin–orbit shift from r²SCAN, so it doesn't test how the edges of LaAlO₃ and Ge₄As₂Te₇ are found here."]}, "run_times": ["structure search with the learned potential PET-MAD and D3 (271 atoms): 1,486 s on 16 vCPUs (AMD EPYC).", "r²SCAN+rVV10 potentials and edges of a bulk crystal in our DFT code, 2 runs (10 to 13 atoms): 8 to 9 s each on 16 vCPUs (AMD EPYC, Intel Xeon).", "HSE06 band edges of a bulk crystal in our DFT code, 2 runs (10 to 13 atoms): 6 to 43 s each on 16 vCPUs (AMD EPYC).", "r²SCAN+rVV10 relaxation of a slab in our DFT code, 3 runs (91 to 271 atoms): 87 to 1,227 s each on 16 vCPUs (Intel Xeon).", "r²SCAN+rVV10 single point of a slab in our DFT code, 3 runs (91 to 271 atoms): 66 to 416 s each on 16 vCPUs (Intel Xeon).", "HSE06 band edges of LaAlO₃, at listed points and over the zone, in our DFT code (10 atoms): 15 s on 16 vCPUs (AMD EPYC).", "HSE06 band edges of Ge₄As₂Te₇, at listed points and over the zone, in our DFT code (13 atoms): 103 s on 16 vCPUs (AMD EPYC).", "HSE06 band edges of Ge₄As₂Te₇ over the zone, without and with spin–orbit coupling, each started from r²SCAN, in our DFT code (13 atoms): 436 s on 16 vCPUs (Intel Xeon)."]}